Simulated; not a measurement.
{"series": "Wet etching by HF₂⁻, with 3 further water molecules: Si–SiH₃, with H or NH₂ on the centre", "what_changes": "the number of NH₂ groups on the centre", "about": "These values are gathered from the members' own records, and the series may have further members that aren't given here. A pair of members is compared in the methods that have both. The methods disagree on it if two put it in opposite orders, each by more than any stated margin, and it's otherwise too close to tell if one is within that margin. Signs are counted likewise. A percentage is null where the mean size is within the margin. Agreement between methods doesn't show that they're right.", "quantities": [{"quantity": "the free-energy barrier at 25 °C, in kJ/mol, as the largest rise from the separate reactants, their complex or an intermediate", "methods_and_checks": ["Each cluster is a free molecule, whose name gives the bond that breaks after a dash, or as atoms 1 and 2 of its SMILES, and one step's rate isn't a film's etch rate. The functionals' values are def2-TZVPD single points by PySCF 2.15.1, in SMD water unless another continuum is named, on B3LYP-D4's structures, which a learned potential proposed, and with B3LYP-D4's vibrations. Any CCSD(T) is Psi4 1.11's DLPNO, with MP2's correction to the basis limit and ωB97M-V's solvation. The separate reactants are the cluster alone, and the etchant with its waters, each at 1 mol/L but for water, which is pure. Every method's barrier is along the path whose top is the lowest found by ωB97M-V, though it may start from a minimum beside that path, and every method's highest free energy is on that same path, which needn't be the lowest by the other methods. These calculations missed their check against measurements. ωB97M-V's barriers are 13 kJ/mol (17%) off on average for molecules in water, and order 49 of 53 clearly different pairs rightly, but its differences are about as far off as the measured ones are large. Against films' etch rates it's 27 kJ/mol (30%) off for Si, Ge and their compounds, and 44 (54%) too low for metals' oxides. It orders only 24 of 35 clear pairs of films rightly, and wrongly makes nitride faster than silica in dilute HF, and Ge slower than Si in H₂O₂."]}, {"quantity": "the path's highest free energy above the separate reactants at 25 °C, in kJ/mol", "methods_and_checks": ["Each cluster is a free molecule, whose name gives the bond that breaks after a dash, or as atoms 1 and 2 of its SMILES, and one step's rate isn't a film's etch rate. The functionals' values are def2-TZVPD single points by PySCF 2.15.1, in SMD water unless another continuum is named, on B3LYP-D4's structures, which a learned potential proposed, and with B3LYP-D4's vibrations. Any CCSD(T) is Psi4 1.11's DLPNO, with MP2's correction to the basis limit and ωB97M-V's solvation. The separate reactants are the cluster alone, and the etchant with its waters, each at 1 mol/L but for water, which is pure. Every method's barrier is along the path whose top is the lowest found by ωB97M-V, though it may start from a minimum beside that path, and every method's highest free energy is on that same path, which needn't be the lowest by the other methods. These calculations missed their check against measurements. ωB97M-V's barriers are 13 kJ/mol (17%) off on average for molecules in water, and order 49 of 53 clearly different pairs rightly, but its differences are about as far off as the measured ones are large. Against films' etch rates it's 27 kJ/mol (30%) off for Si, Ge and their compounds, and 44 (54%) too low for metals' oxides. It orders only 24 of 35 clear pairs of films rightly, and wrongly makes nitride faster than silica in dilute HF, and Ge slower than Si in H₂O₂."], "members": [{"member": "SiH₃–SiH₃", "ωB97M-V": 98.6, "PBE0-D3(BJ)": 106.8, "r²SCAN-D4": 99.5, "LC-ωPBE-D3(BJ)": 122.9, "CCSD(T)": 115.2, "ωB97M-V in C-PCM": 97.6}, {"member": "SiH₂(NH₂)–SiH₃", "ωB97M-V": 49.8, "PBE0-D3(BJ)": 51.2, "r²SCAN-D4": 41.7, "LC-ωPBE-D3(BJ)": 51.3, "CCSD(T)": 59.3, "ωB97M-V in C-PCM": 58.3}, {"member": "SiH(NH₂)₂–SiH₃", "ωB97M-V": 44.9, "PBE0-D3(BJ)": 43.1, "r²SCAN-D4": 31.9, "LC-ωPBE-D3(BJ)": 51.6, "CCSD(T)": 52.3, "ωB97M-V in C-PCM": 53.6}, {"member": "Si(NH₂)₃–SiH₃", "ωB97M-V": 49.0, "PBE0-D3(BJ)": 57.0, "r²SCAN-D4": 42.3, "LC-ωPBE-D3(BJ)": 62.0, "CCSD(T)": 63.2, "ωB97M-V in C-PCM": 58.4}], "agreement": {"margin": 4.0, "all methods": {"on_each_member's_sign": {"agree": 4, "disagree": 0}, "on_each_pair's_order": {"agree": 4, "disagree": 0, "too_close_to_tell": 2}}, "PBE0-D3(BJ) against ωB97M-V": {"on_each_member's_sign": {"agree": 4, "disagree": 0}, "on_each_pair's_order": {"agree": 5, "disagree": 0, "too_close_to_tell": 1}, "mean_difference": 3.95, "mean_absolute_difference_as_percent_of_the_mean_size": 8.0, "mean_absolute_difference_in_changes_between_members_as_percent_of_their_mean_size": 22.6}, "r²SCAN-D4 against ωB97M-V": {"on_each_member's_sign": {"agree": 4, "disagree": 0}, "on_each_pair's_order": {"agree": 5, "disagree": 0, "too_close_to_tell": 1}, "mean_difference": -6.72, "mean_absolute_difference_as_percent_of_the_mean_size": 11.8, "mean_absolute_difference_in_changes_between_members_as_percent_of_their_mean_size": 26.6}, "LC-ωPBE-D3(BJ) against ωB97M-V": {"on_each_member's_sign": {"agree": 4, "disagree": 0}, "on_each_pair's_order": {"agree": 4, "disagree": 0, "too_close_to_tell": 2}, "mean_difference": 11.4, "mean_absolute_difference_as_percent_of_the_mean_size": 18.8, "mean_absolute_difference_in_changes_between_members_as_percent_of_their_mean_size": 46.1}, "CCSD(T) against ωB97M-V": {"on_each_member's_sign": {"agree": 4, "disagree": 0}, "on_each_pair's_order": {"agree": 5, "disagree": 0, "too_close_to_tell": 1}, "mean_difference": 11.9, "mean_absolute_difference_as_percent_of_the_mean_size": 19.7, "mean_absolute_difference_in_changes_between_members_as_percent_of_their_mean_size": 20.0}, "ωB97M-V in C-PCM against ωB97M-V": {"on_each_member's_sign": {"agree": 4, "disagree": 0}, "on_each_pair's_order": {"agree": 5, "disagree": 0, "too_close_to_tell": 1}, "mean_difference": 6.4, "mean_absolute_difference_as_percent_of_the_mean_size": 11.4, "mean_absolute_difference_in_changes_between_members_as_percent_of_their_mean_size": 19.4}}}]}